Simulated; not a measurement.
{"formula": "Gd3AgO6", "space_group": "P-1", "property": "orbital make-up of the electronic states", "method": {"name": "r²SCAN, with Löwdin's projections of the states", "program": "our DFT code", "known_error": "In our tests on 61 crystals, our DFT code and VASP agreed within 0.05 eV on a centre and 1 point on a share nine times in ten, but another choice of orbitals often changes a share by 10 to 60% of itself, and typically moves a centre by 0.1 eV, or by 0.3 for an early metal's d and 0.7 for a metal's p."}, "notes": ["Our DFT code projects the states on free atoms' orbitals, made orthogonal by Löwdin's method, and our own script averages over energy, so counts and shares are approximate.", "A shell's centre is the mean energy of the middle 80% of its filled states, over all its element's atoms, and its marks are the means around their 10% and 90% points. Its count includes its share of the bonds, so a formally empty shell has one too.", "What a shell has below the lowest energy that is counted, as in the 2s bands of N, O and F, is left out, so its count can be short.", "r²SCAN puts Gd's filled 4f states about 3 eV too high, and its empty ones too low.", "Energies are from the valence-band top, and states are counted down to −12 eV. A shell may have gaps between its marks, so its centre is a mean and needn't be a level. Weight in a distant band can pull a mark far out, and the centre too.", "The shares of the highest filled and the lowest empty state are means over any states that are degenerate with them. Those within 0.3 eV can differ, since a flatter band nearby can outweigh that state.", "The rest of the states lies in shells that aren't named, such as most elements' outer s, or in no orbital, as between the atoms. Most metals' empty p shells aren't projected on, so their neighbours' counts and shares take in part of that weight.", "The d shell of Gd is wide enough to take in part of the neighbours' states, so its weight in the filled states can be too high.", "These states are calculated without spin–orbit coupling, which would split Gd 4f.", "The remaining notes are on the crystal's structure and ground state.", "The gap in r²SCAN is typically 20 to 30% too narrow, by our tests.", "r²SCAN can choose the wrong magnetic order, or give one to a crystal that really has none."], "structure": {"cell": {"a": 3.647, "b": 5.594, "c": 7.064, "alpha": 90.5, "beta": 102.93, "gamma": 91.21}, "sites": [["Ag", "1a", 0, 0, 0], ["Gd", "1b", 0, 0, 0.5], ["Gd", "2i", 0.3876, 0.4698, 0.234], ["O", "2i", 0.1293, 0.7973, 0.7916], ["O", "2i", 0.1611, 0.3064, 0.8884], ["O", "2i", 0.4802, 0.7435, 0.4754]], "relaxed_in": "r²SCAN", "starting_structure": "a guess, made by putting other elements into another crystal's structure, and relaxing or resizing it with learned potentials"}, "values": {"filled_shells": {"Ag 4d": {"electrons_per_atom": 9.1, "centre_eV": -4.31, "lower_mark_eV": -5.7, "upper_mark_eV": -1.5}, "Gd 5d": {"electrons_per_atom": 1.2, "centre_eV": -2.4, "lower_mark_eV": -4.1, "upper_mark_eV": -1.0}, "Gd 4f": {"electrons_per_atom": 7.1, "centre_eV": -2.2, "lower_mark_eV": -2.6, "upper_mark_eV": -1.4}, "O 2p": {"electrons_per_atom": 4.9, "centre_eV": -1.88, "lower_mark_eV": -4.2, "upper_mark_eV": -0.5}}, "shares_within_0.3_eV_of_the_valence_band_top_percent": {"O 2p": 79, "Gd 4f": 13, "Ag 4d": 3, "Gd 5d": 2, "the rest": 3}, "shares_within_0.3_eV_of_the_conduction_band_bottom_percent": {"O 2p": 52, "Ag 4d": 32, "Gd 5d": 8, "Gd 4f": 1, "the rest": 7}, "shares_of_the_highest_filled_state_percent": {"O 2p": 79, "Gd 4f": 14, "Gd 5d": 4, "the rest": 2}, "shares_of_the_lowest_empty_state_percent": {"O 2p": 47, "Ag 4d": 33, "Gd 5d": 11, "Gd 4f": 1, "the rest": 8}}, "ground_state": {"method": "r²SCAN", "program": "our DFT code", "energy_above_hull_meV_per_atom": 0, "magnetic_order": "antiferromagnetic"}, "run_times": {"this_property": ["Our DFT code, r²SCAN single point with density of states (20 atoms, 80 k-points, 640-point k-mesh for the density of states, spin-polarised): 2.9 min on 16 vCPUs (Intel Xeon)."]}}